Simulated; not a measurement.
{"property": "local vibrational modes of a defect", "host": "rutile TiO₂", "formula": "TiO2", "defect": "Mg on a site of Ti paired with an interstitial H", "symbol": "Mg_Ti–H_i", "charge": "-1", "space_group_of_the_host": "P4_2/mnm", "series": ["Local modes of an interstitial H paired with another defect, in rutile TiO₂", "Local modes of Mg_Ti–H_i in rutile TiO₂, by charge", "Local modes of Mg_Ti–H_i(-1) across hosts"], "method": "Every value is calculated by DFT, and not measured, in the plane-wave PAW program VASP 6.6.1, and is in the meta-GGA r²SCAN unless it's under another method's name. The cell has 78 sites, on the lattice of r²SCAN in our DFT code, with one mean-value k-point, a cutoff of 500 eV and the PAW files H_GW, Mg, O_GW_new and Ti_sv_GW. Its charge has a uniform background, and its forces no correction for that. Each run began with a rough one in PBEsol, from neutral atoms, whose mismatch in charge can set off a BRMIX warning there. The form and spin that it starts from were the lowest at this charge in HSE06, in a search of many sites, shapes and spins in our DFT code, on an earlier build, in which this charge is stable for some Fermi levels. That leaves out states whose carrier spreads into the host's bands. Such a search misses a lower form in about 4% of cases. r²SCAN relaxed that start, and moved the light atom (H#1) by ±0.02 Å along three axes. The other force constants began as the perfect supercell's in r²SCAN, with guessed springs for new bonds. Those that a local mode needs were then calculated, by further moves along it, until at least 95% of it lay along calculated moves. That analysis is by our own code. To compare methods, the screened hybrid HSE06 and the GGAs PBEsol and RPBE were each set to relax the defect in that cell, and to move it there along the highest of those modes, up to three (only the highest of a degenerate set), allowing for a small change in their shape. All keep that one lattice. Each method's own would change its values. A stretch's anharmonic levels solve Schrödinger's equation on r²SCAN's curve along that mode alone. That leaves out its coupling to bends, rotation and the neighbours' own motion, which matters most for H between two atoms or in a strong hydrogen bond. There is no dispersion term, spin–orbit coupling, temperature or zero-point expansion of the lattice.", "lab_check": "For modes of H, r²SCAN passed a check against 43 measured lines, mostly stretches, in Si, Ge, III–V and II–VI compounds and oxides. Taking the anharmonic fundamental where one is given, it was 3.3% off on average and 12% at worst, and its changes between defects in one host were 15% off, with the right sign in all 61 that were over 3%. Ten of those stretches have only a harmonic value, which was 5% too high on average. With the same anharmonic shifts, HSE06 was about 4% off (mostly too high), PBEsol 6% (mostly too low) and RPBE 3%. Over both H and heavier atoms, 45 isotope shifts were 4.6% off. Most of the measured lines were read in abstracts, reviews and tables, and no mode in a gap of the host's bands was among them.", "known_error": "In 95 defects in oxides, nitrides and other crystals with wide gaps, a cell of about twice this size changed local modes by 0.5% on average and 2.6% at most, but for one that relaxed otherwise. A 2×2×2 k-mesh changed those of about 120 defects by 0.2% on average and 3% at most. Harder PAW files at 950 eV changed 115 defects' modes by 0.5% on average and 7% at most. Moving every atom changed three defects' by at most 0.2%. A mode near a band's edge can count as local in one cell and not in another, and one can be missed if it's weakly localised, above all in a gap, or if it lies mostly on a displaced neighbour. Under 1,000 cm⁻¹ HSE06's values, which come from its forces, are now and then rough. ", "definitions": "A local mode here lies outside the perfect crystal's phonon bands (over 1% above their top, or in a gap and 2.5% clear of them), and has at least 30% of its kinetic energy on the light atoms and their neighbours. The defect's other atoms may have modes of their own, which are given apart, and only where they were calculated and lie over 2% above the bands. The point group is that of the atoms within about 3 Å of the defect, to 0.05 Å. Modes that it makes degenerate are given as one, at their mean, since the cell's shape and its k-points can split them, and can lower the point group too. Wavenumbers are harmonic unless they're called anharmonic, and are for each element's commonest isotope. Whether a mode shows in infrared absorption or Raman scattering isn't calculated. A light atom's force constants and own wavenumbers are with every other atom held, along its three principal axes, and aren't lines of a spectrum. Its quartiles are those of the wavenumbers among which its kinetic energy along that axis is shared once all atoms move. Inside the host's bands these are rough, since they rest mostly on the perfect crystal's force constants, and are no sharp lines. A small v is a vacancy.", "notes": ["In r²SCAN the perfect supercell has unstable modes, down to 63i cm⁻¹, so the host may itself distort about the defect.", "HSE06 gave no result. Its relaxation stopped with forces of 0.07 eV/Å."], "structure_in_r²SCAN": {"shape": "One H lies between the sites, with 1 O at 0.97 Å. One Mg lies on a 6-fold site of Ti, with 6 O at 2.03 to 2.06 Å and 1 H at 2.41 Å. Those two atoms are 2.41 Å apart.", "point_group": "C1", "atoms_Å": {"H#1": "0.000 0.000 0.000", "O#2": "-0.624 0.749 0.011", "Ti#3": "-2.317 -0.509 -0.046", "Mg#4": "0.197 1.852 -1.528", "O#5": "1.039 -1.815 -0.040"}, "largest_force_left_eV/Å": 0.009}, "electrons_in_r²SCAN": {"net_spin_μB": 0, "least_gap_within_one_spin_at_the_k_point_eV": 2.61, "energies_of_other_net_spins_above_it_unrelaxed_eV": {"2 μB": 2.6}}, "top_of_the_host's_phonon_bands_in_r²SCAN": "835 cm⁻¹, from the force constants of a perfect cell of 144 sites. Those lack the long-range field of the longest longitudinal optical waves, which may lie higher, or in a gap. Without that field a gap among the optical bands can also close, and a mode in it then isn't listed.", "local_modes": [{"r²SCAN_wavenumber_cm⁻¹": 3553, "degeneracy": 1, "lies": "326% above the host's phonon bands", "motion": "It mainly stretches O#2–H#1.", "shares_of_its_kinetic_energy": {"H#1": 0.94, "O#2": 0.06}, "moves_for_a_longest_of_1": {"H#1": "0.65 -0.76 -0.01", "O#2": "-0.04 0.05 0.00"}, "changes_of_bonds_with_those_moves": {"H#1–O#2": 1.06, "H#1–Ti#3": 0.47}, "direction_of_H#1's_move": "89° from the c axis", "isotopes_in_r²SCAN": [{"change": "D in place of H at H#1", "wavenumber_cm⁻¹": 2584, "shift_cm⁻¹": -968.4, "ratio_of_H's_to_D's": 1.375}, {"change": "¹⁸O in place of ¹⁶O at O#2", "wavenumber_cm⁻¹": 3542, "shift_cm⁻¹": -11.3}], "anharmonic_in_r²SCAN": {"fundamental_cm⁻¹": 3351, "change_from_the_harmonic_%": -5.7, "first_overtone_cm⁻¹": 6480, "fundamental_with_D_cm⁻¹": 2479, "ratio_of_H's_to_D's": 1.351, "change_in_O#2–H#1_in_Å_and_energy_in_eV": ["-0.255 2.908", "-0.127 0.495", "0.000 0.000", "0.127 0.264", "0.255 0.792", "0.382 1.336", "0.509 1.779"], "notes": ["Of the terms that are left out, the neighbours' giving way to its mean pull would by itself lower it by roughly 1%."]}, "by_method_cm⁻¹": {"r²SCAN": 3553, "PBEsol": 3346, "RPBE": 3465}, "methods'_range_as_%_of_their_mean": 6.0}, {"r²SCAN_wavenumber_cm⁻¹": 1053, "degeneracy": 1, "lies": "26% above the host's phonon bands", "motion": "H#1 moves across its bond to O#2: a bend, or wag.", "shares_of_its_kinetic_energy": {"H#1": 0.93, "O#2": 0.03}, "moves_for_a_longest_of_1": {"H#1": "0.76 0.64 0.11"}, "changes_of_bonds_with_those_moves": {"H#1–Ti#3": 0.89}, "direction_of_H#1's_move": "84° from the c axis", "isotopes_in_r²SCAN": [{"change": "D in place of H at H#1", "no_value": "It then mixes with other modes, or no longer counts as local."}, {"change": "¹⁸O in place of ¹⁶O at O#2", "wavenumber_cm⁻¹": 1051, "shift_cm⁻¹": -1.8}], "by_method_cm⁻¹": {"r²SCAN": 1053, "PBEsol": 1012, "RPBE": 1027}, "methods'_range_as_%_of_their_mean": 4.0}], "light_atoms_in_r²SCAN": [{"atom": "H#1", "neighbours_Å": {"O#2": 0.975, "Ti#3": 2.373}, "angle_between_them_°": 63, "nearest_N_O_or_F_that_it_faces": "O#5, at 2.09 Å from it and 3.06 Å from O#2, with an angle of 170° at the H", "principal_axes": [{"axis": "-0.65 0.76 0.01", "force_constant_eV/Å²": 44.1, "own_wavenumber_cm⁻¹": 3451, "quartiles_cm⁻¹": [3550, 3550, 3550]}, {"axis": "0.76 0.64 0.11", "force_constant_eV/Å²": 3.92, "own_wavenumber_cm⁻¹": 1029, "quartiles_cm⁻¹": [1050, 1050, 1050]}, {"axis": "-0.08 -0.08 0.99", "force_constant_eV/Å²": 1.75, "own_wavenumber_cm⁻¹": 688, "quartiles_cm⁻¹": [670, 710, 770]}], "harmonic_zero_point_energy_saved_by_D_meV": 91}], "bonds_by_method_Å": {"H#1–O#2": {"r²SCAN": 0.975, "PBEsol": 0.993, "RPBE": 0.981}, "H#1···O#5": {"r²SCAN": 2.092, "PBEsol": 2.029, "RPBE": 2.055}}, "host_crystal": {"primitive_cell_Å": ["0.0000 0.0000 2.9532", "4.5962 0.0000 0.0000", "0.0000 4.5962 0.0000"], "supercell_matrices": {"78 sites": [[-1, -2, 0], [3, 0, -1], [0, -1, 2]]}}, "run_times": ["r²SCAN relaxation, force constants and local modes, in VASP, in the small cell (79 atoms): 3,842 s on 16 vCPUs (AMD EPYC).", "another method's or cell's relaxation and displacements, in VASP, with no result: 5,680 s on 32 vCPUs (Intel Xeon).", "PBEsol relaxation and displacements, in VASP, in the small cell (79 atoms): 1,574 s on 16 vCPUs (AMD EPYC).", "RPBE relaxation and displacements, in VASP, in the small cell (79 atoms): 1,311 s on 16 vCPUs (AMD EPYC).", "r²SCAN single point at another spin, in VASP, in the small cell (79 atoms): 292 s on 16 vCPUs (AMD EPYC)."]}